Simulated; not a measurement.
{"material": "P3₁21 BiPO₄(10-10) on Pnma GeS(100)", "family": "junctions of semiconductors and insulators", "design": {"substrate": "GeS", "film": "BiPO4", "fit": 1}, "method": "One abrupt interface between two stoichiometric slabs in vacuum, at 0 K, with the film strained to the substrate. Indices are on the axes of each space group's standard setting. Each crystal was relaxed beforehand in r²SCAN+rVV10 in VASP. The learned potential PET-MAD ranked its faces and endings, and with D3 chose the arrangement, and but for magnetic metals and some other magnets set the film's thinning and inner displacements and each slab's far face, which DFT holds as they are. r²SCAN+rVV10 in our DFT code (PAW, 480 eV, dipole correction) relaxed up to 6 Å on each side of the interface, and the same atoms of each slab alone, for up to three pairs of endings. The values are those of the pair with the highest work of separation less the cost of its two cuts, which is the potential's. That pair's bare substrate is then looked up in a table, made once beforehand, of the slabs that this library's calculations relaxed for the same cut of that face. The lowest in the same cell and on the same k-mesh is taken, unless one on another mesh, or in a smaller cell that tiles this one, is clearly lower. Any with more paired anions is passed over. Here that gives none that is over 0.05 J/m² lower than the search's own. The bare film is the search's own, and may not be its lowest. The film is then joined to the relaxed bare substrate again, as it is wherever under 0.5 J/m² of work is left. On that build the new cell ends 0.30 J/m² below the first, so it's reported, and its positions from the learned potential are that placing's. The single points of both bare slabs are then that build's too, as are the bulk runs that line the slabs up. HSE06's edges are from an earlier build, and keep the places that they have there against the middle of r²SCAN+rVV10's gap. Band edges are those of the unstrained bulk crystals in HSE06, plus any spin–orbit shift, lined up by the atoms' potentials in each slab's middle, and followed to the interface along any field there. The spin–orbit shifts of BiPO₄ are HSE06's own, on that build. They're how far the whole zone's edges move, against the mean potential, when the coupling is turned on. The spin–orbit shifts of GeS are from r²SCAN in VASP.", "check_against_measurements": {"summary": "The valence offsets were compared with published measurements on 103 pairs, whatever face was measured, and the conduction offsets on 40, many of them derived from measured gaps. They were 0.91 and 0.93 eV off (root mean square). Half of the valence offsets were within 0.38 eV, but 19 missed by over 1 eV, and the worst by 3.9 eV. Sorted afterwards, those with a face that is said to be made neutral by a partly filled plane, or with a warning of a field, did no better than predicting no change, and those with a gap of over 6 eV were about 1.2 eV off. The work and the dipole are unchecked. About a fifth of the library was added after this comparison: most of its magnets, ordered alloys and semimetals, every crystal of over 24 atoms, and those with Pr, Nd or a noble gas.", "properties": {"valence offset": {"bar": "missed, with a mean error in a change of 0.92 eV, against a bar of 0.35 and 1.76 for predicting no change", "least_change_taken_as_resolved": "0.95 eV"}, "conduction offset": {"bar": "missed, with a mean error in a change of 0.70 eV, against a bar of 0.35 and 1.42 for predicting no change", "least_change_taken_as_resolved": "0.95 eV"}}}, "warnings": ["Nothing tests how far the two crystals would react in time, or whether this interface could be grown. Other faces, endings or oxygen contents can give very different values."], "caution": "Some of these results are doubtful; see the notes after them.", "substrate": {"formula": "GeS", "space_group": "Pnma", "lattice_lengths_A": [10.519, 3.602, 4.409], "face": "(100)", "cells_in_the_ending": 1, "outer_planes_before_relaxing": "GeS, GeS at 2.5 Å", "on_the_relaxed_bare_face": "each element's outermost atom lies at a depth of 0.0 Å for Ge and 0.3 Å for S", "hse06_gap_eV": 1.69, "r2scan_rvv10_gap_without_spin_orbit_coupling_eV": 1.31, "spin_orbit_coupling_included": true, "bare_ionisation_energy_eV": 5.16, "bare_electron_affinity_eV": 3.47}, "film": {"formula": "BiPO4", "space_group": "P3_121", "lattice_lengths_A": [6.953, 6.953, 6.444], "face": "(10-10)", "cells_in_the_ending": 1, "outer_planes_before_relaxing": "O, BiO at 0.8 Å, PO at 1.3 Å, O at 2.4 Å (the cut goes through a plane of Bi₂PO₂, and leaves it partly filled, with BiPO)", "on_the_relaxed_bare_face": "each element's outermost atom lies at a depth of 0.0 Å for O, 1.0 Å for P and 1.4 Å for Bi", "note": "The lattice lengths are the unstrained crystal's, and the bare levels the strained film's.", "hse06_gap_eV": 4.91, "r2scan_rvv10_gap_without_spin_orbit_coupling_eV": 4.89, "spin_orbit_coupling_included": true, "bare_ionisation_energy_eV": 8.82, "bare_electron_affinity_eV": 3.91}, "fit": "2 cells of BiPO₄(10-10) on 6 of GeS(100), with [1-210] along [010], in 95.3 Å² and 228 atoms; the film is strained by +3.6% and +2.6% in the plane and −1.8% along its normal", "values": {"valence_offset_eV": null, "conduction_offset_eV": null, "work_of_separation_J_per_m2": null, "shortest_distance_across_A": 2.84, "interface_dipole_eV": null, "alignment": null}, "standard_errors": {}, "definitions": {"valence_offset_eV": "The film's valence edge less the substrate's.", "conduction_offset_eV": "The film's conduction edge less the substrate's.", "work_of_separation_J_per_m2": "The energy to part the interface into two relaxed slabs, with the film still strained.", "shortest_distance_across_A": "The shortest distance between an atom of the substrate and one of the film.", "interface_dipole_eV": "How far joining raises the film's levels against the substrate's, from where a common vacuum level puts them."}, "search": ["GeS ends, before relaxing and in one cell of its face, in GeS, GeS at 2.5 Å", "BiPO₄ ends, before relaxing and in one cell of its face, in O, BiO at 0.8 Å, PO at 1.3 Å, O at 2.4 Å (the cut goes through a plane of Bi₂PO₂, and leaves it partly filled, with BiPO)", "BiPO₄ is chiral, and the search may have laid it in either hand"], "other_endings": [], "bonding": "shortest distance across 2.84 Å (O–Ge, the film's atom first); contacts within 1.17 times their covalent radii and 0.7 Å of both atoms' shortest: none", "structure": {"cell_A": [[7.204, 0.0, 0.0], [0.0, 13.228, 0.0], [0.0, 0.0, 56.0]], "symbols": "Ge S S Ge Ge S S Ge Ge S S Ge Ge S S Ge Ge S S Ge Ge S S Ge Ge S S Ge Ge S S Ge Ge S S Ge Ge S S Ge Ge S S Ge Ge S S Ge Ge S S Ge Ge S S Ge Ge S S Ge Ge S S Ge Ge S S Ge Ge S S Ge Ge S S Ge Ge S S Ge Ge S S Ge Ge S S Ge Ge S S Ge Ge S S Ge Ge S S Ge Ge S S Ge Ge S S Ge Ge S S Ge Ge S S Ge Ge S S Ge O O Bi P O O O O Bi P O O O O O P Bi O O Bi P O O O O O Bi P O O O O O P Bi O O Bi P O O O O O Bi P O O O O P Bi O O O O Bi P O O O O Bi P O O O O O P Bi O O Bi P O O O O O Bi P O O O O O P Bi O O Bi P O O O O O Bi P O O O O P Bi O O", "substrate_atoms": 120, "positions_from_the_learned_potential_A": [[2.7, 2.65, 7.02], [0.9, 4.25, 7.33], [2.7, 2.06, 9.37], [0.9, 0.46, 9.67], [2.7, 3.83, 12.39], [0.9, 2.24, 12.68], [2.7, 0.03, 14.75], [0.9, 1.63, 15.05], [2.7, 2.78, 17.65], [0.9, 4.38, 17.94], [2.7, 2.17, 20.01], [0.9, 0.58, 20.31], [2.7, 3.83, 22.91], [0.9, 2.24, 23.2], [2.7, 0.03, 25.27], [0.9, 1.63, 25.57], [2.7, 2.67, 28.26], [0.9, 4.27, 28.56], [2.7, 2.06, 30.61], [0.9, 0.46, 30.89], [2.7, 7.06, 7.02], [0.9, 8.66, 7.33], [2.7, 6.47, 9.37], [0.9, 4.87, 9.67], [2.7, 8.24, 12.39], [0.9, 6.64, 12.68], [2.7, 4.44, 14.75], [0.9, 6.03, 15.05], [2.7, 7.19, 17.65], [0.9, 8.79, 17.94], [2.7, 6.58, 20.01], [0.9, 4.99, 20.31], [2.7, 8.24, 22.91], [0.9, 6.64, 23.2], [2.7, 4.44, 25.27], [0.9, 6.03, 25.57], [2.7, 7.08, 28.26], [0.9, 8.68, 28.56], [2.7, 6.47, 30.61], [0.9, 4.87, 30.9], [2.7, 11.46, 7.02], [0.9, 13.07, 7.33], [2.7, 10.87, 9.37], [0.9, 9.28, 9.67], [2.7, 12.65, 12.39], [0.9, 11.05, 12.68], [2.7, 8.85, 14.75], [0.9, 10.44, 15.05], [2.7, 11.6, 17.65], [0.9, 13.2, 17.94], [2.7, 10.99, 20.01], [0.9, 9.4, 20.31], [2.7, 12.65, 22.91], [0.9, 11.05, 23.2], [2.7, 8.85, 25.27], [0.9, 10.44, 25.57], [2.7, 11.49, 28.26], [0.9, 13.09, 28.56], [2.7, 10.87, 30.61], [0.9, 9.28, 30.89], [6.3, 2.65, 7.02], [4.5, 4.25, 7.33], [6.31, 2.06, 9.37], [4.51, 0.46, 9.67], [6.3, 3.83, 12.39], [4.5, 2.24, 12.68], [6.3, 0.03, 14.75], [4.5, 1.63, 15.05], [6.3, 2.78, 17.65], [4.5, 4.38, 17.94], [6.3, 2.17, 20.01], [4.5, 0.58, 20.31], [6.3, 3.83, 22.91], [4.5, 2.24, 23.2], [6.3, 0.03, 25.27], [4.5, 1.63, 25.57], [6.3, 2.67, 28.27], [4.5, 4.27, 28.56], [6.3, 2.06, 30.61], [4.5, 0.46, 30.89], [6.3, 7.06, 7.02], [4.5, 8.66, 7.33], [6.31, 6.47, 9.37], [4.51, 4.87, 9.67], [6.3, 8.24, 12.39], [4.5, 6.64, 12.68], [6.3, 4.44, 14.75], [4.5, 6.03, 15.05], [6.3, 7.19, 17.65], [4.5, 8.79, 17.94], [6.3, 6.58, 20.01], [4.5, 4.99, 20.31], [6.3, 8.24, 22.91], [4.5, 6.64, 23.2], [6.3, 4.44, 25.27], [4.5, 6.03, 25.57], [6.3, 7.08, 28.27], [4.5, 8.68, 28.56], [6.3, 6.47, 30.61], [4.5, 4.87, 30.9], [6.3, 11.46, 7.02], [4.5, 13.07, 7.33], [6.31, 10.87, 9.37], [4.51, 9.28, 9.67], [6.3, 12.65, 12.39], [4.5, 11.05, 12.68], [6.3, 8.85, 14.75], [4.5, 10.44, 15.05], [6.3, 11.6, 17.65], [4.5, 13.2, 17.94], [6.3, 10.99, 20.01], [4.5, 9.4, 20.31], [6.3, 12.65, 22.91], [4.5, 11.05, 23.2], [6.3, 8.85, 25.27], [4.5, 10.44, 25.57], [6.3, 11.49, 28.26], [4.5, 13.09, 28.56], [6.3, 10.88, 30.61], [4.5, 9.28, 30.89], [4.0, 8.38, 48.26], [2.53, 10.5, 48.98], [2.81, 12.11, 47.61], [2.79, 9.28, 48.02], [2.94, 10.15, 46.63], [1.52, 8.4, 47.99], [6.07, 10.58, 48.02], [0.68, 12.29, 47.28], [6.84, 8.3, 46.98], [6.68, 11.34, 46.91], [0.08, 10.23, 45.98], [5.67, 12.21, 46.13], [1.31, 7.76, 45.47], [5.6, 8.1, 44.81], [3.11, 12.71, 44.76], [1.81, 0.25, 44.33], [1.55, 10.18, 44.09], [4.34, 10.18, 44.0], [0.77, 12.4, 43.98], [5.16, 12.4, 43.88], [5.41, 9.11, 43.66], [6.7, 9.92, 43.35], [2.0, 7.9, 43.2], [4.99, 8.25, 42.45], [2.08, 10.42, 41.96], [3.81, 12.32, 41.78], [3.28, 7.98, 41.04], [2.96, 11.28, 41.03], [3.84, 10.25, 40.29], [2.07, 12.15, 40.11], [4.97, 7.72, 39.62], [2.03, 8.08, 38.86], [6.72, 12.69, 38.72], [5.42, 0.25, 38.41], [5.15, 10.18, 38.18], [0.74, 10.18, 38.08], [4.37, 12.4, 38.06], [1.56, 12.4, 37.97], [1.74, 9.06, 37.72], [3.06, 9.83, 37.29], [5.6, 7.9, 37.28], [1.24, 8.19, 36.56], [5.53, 10.39, 35.87], [7.15, 12.33, 36.16], [6.7, 7.58, 35.05], [6.61, 11.25, 35.15], [0.56, 10.3, 34.73], [6.03, 12.11, 34.04], [1.43, 7.26, 34.03], [2.74, 12.31, 35.63], [2.79, 13.21, 34.29], [2.82, 10.37, 34.66], [2.98, 12.04, 33.26], [3.89, 7.62, 34.4], [4.0, 1.77, 48.26], [2.53, 3.88, 48.98], [2.81, 5.49, 47.61], [2.79, 2.67, 48.02], [2.94, 3.54, 46.63], [1.52, 1.78, 47.99], [6.07, 3.97, 48.02], [0.68, 5.67, 47.28], [6.84, 1.69, 46.98], [6.68, 4.73, 46.91], [0.08, 3.62, 45.98], [5.67, 5.6, 46.13], [1.31, 1.15, 45.47], [5.6, 1.48, 44.81], [3.11, 6.1, 44.76], [1.81, 6.87, 44.33], [1.55, 3.57, 44.09], [4.34, 3.57, 44.0], [0.77, 5.78, 43.98], [5.16, 5.79, 43.88], [5.41, 2.5, 43.66], [6.7, 3.3, 43.35], [2.0, 1.29, 43.2], [4.99, 1.64, 42.45], [2.08, 3.81, 41.96], [3.81, 5.71, 41.78], [3.28, 1.36, 41.04], [2.96, 4.67, 41.03], [3.84, 3.63, 40.29], [2.07, 5.54, 40.11], [4.97, 1.1, 39.62], [2.03, 1.46, 38.86], [6.72, 6.08, 38.72], [5.42, 6.87, 38.41], [5.15, 3.57, 38.18], [0.74, 3.57, 38.08], [4.37, 5.78, 38.06], [1.56, 5.79, 37.97], [1.74, 2.44, 37.72], [3.06, 3.21, 37.29], [5.6, 1.29, 37.28], [1.24, 1.58, 36.56], [5.51, 3.77, 35.87], [7.15, 5.71, 36.16], [6.7, 0.97, 35.05], [6.6, 4.63, 35.15], [0.55, 3.68, 34.73], [6.04, 5.49, 34.04], [1.42, 0.66, 34.03], [2.72, 5.68, 35.63], [2.79, 6.59, 34.3], [2.81, 3.74, 34.66], [3.0, 5.42, 33.28], [3.89, 1.01, 34.37]], "relaxed_positions_A": [[2.7, 2.65, 7.02], [0.9, 4.25, 7.33], [2.7, 2.06, 9.37], [0.9, 0.46, 9.67], [2.7, 3.83, 12.39], [0.9, 2.24, 12.68], [2.7, 0.03, 14.75], [0.9, 1.63, 15.05], [2.7, 2.78, 17.65], [0.9, 4.38, 17.94], [2.7, 2.17, 20.01], [0.9, 0.58, 20.31], [2.7, 3.83, 22.91], [0.9, 2.24, 23.2], [2.7, 0.03, 25.27], [0.9, 1.63, 25.57], [2.71, 2.69, 28.35], [0.91, 4.3, 28.6], [2.72, 2.05, 30.72], [0.91, 0.41, 30.89], [2.7, 7.06, 7.02], [0.9, 8.66, 7.33], [2.7, 6.47, 9.37], [0.9, 4.87, 9.67], [2.7, 8.24, 12.39], [0.9, 6.64, 12.68], [2.7, 4.44, 14.75], [0.9, 6.03, 15.05], [2.7, 7.19, 17.65], [0.9, 8.79, 17.94], [2.7, 6.58, 20.01], [0.9, 4.99, 20.31], [2.7, 8.24, 22.91], [0.9, 6.64, 23.2], [2.7, 4.44, 25.27], [0.9, 6.03, 25.57], [2.71, 7.09, 28.24], [0.9, 8.69, 28.54], [2.72, 6.52, 30.56], [0.92, 4.95, 30.94], [2.7, 11.46, 7.02], [0.9, 13.07, 7.33], [2.7, 10.87, 9.37], [0.9, 9.28, 9.67], [2.7, 12.65, 12.39], [0.9, 11.05, 12.68], [2.7, 8.85, 14.75], [0.9, 10.44, 15.05], [2.7, 11.6, 17.65], [0.9, 13.2, 17.94], [2.7, 10.99, 20.01], [0.9, 9.4, 20.31], [2.7, 12.65, 22.91], [0.9, 11.05, 23.2], [2.7, 8.85, 25.27], [0.9, 10.44, 25.57], [2.71, 11.56, 28.16], [0.91, 13.14, 28.51], [2.7, 10.91, 30.49], [0.91, 9.33, 30.85], [6.3, 2.65, 7.02], [4.5, 4.25, 7.33], [6.31, 2.06, 9.37], [4.51, 0.46, 9.67], [6.3, 3.83, 12.39], [4.5, 2.24, 12.68], [6.3, 0.03, 14.75], [4.5, 1.63, 15.05], [6.3, 2.78, 17.65], [4.5, 4.38, 17.94], [6.3, 2.17, 20.01], [4.5, 0.58, 20.31], [6.3, 3.83, 22.91], [4.5, 2.24, 23.2], [6.3, 0.03, 25.27], [4.5, 1.63, 25.57], [6.32, 2.7, 28.33], [4.52, 4.3, 28.56], [6.32, 2.06, 30.69], [4.53, 0.42, 30.91], [6.3, 7.06, 7.02], [4.5, 8.66, 7.33], [6.31, 6.47, 9.37], [4.51, 4.87, 9.67], [6.3, 8.24, 12.39], [4.5, 6.64, 12.68], [6.3, 4.44, 14.75], [4.5, 6.03, 15.05], [6.3, 7.19, 17.65], [4.5, 8.79, 17.94], [6.3, 6.58, 20.01], [4.5, 4.99, 20.31], [6.3, 8.24, 22.91], [4.5, 6.64, 23.2], [6.3, 4.44, 25.27], [4.5, 6.03, 25.57], [6.31, 7.08, 28.29], [4.52, 8.69, 28.56], [6.31, 6.53, 30.65], [4.51, 4.91, 30.91], [6.3, 11.46, 7.02], [4.5, 13.07, 7.33], [6.31, 10.87, 9.37], [4.51, 9.28, 9.67], [6.3, 12.65, 12.39], [4.5, 11.05, 12.68], [6.3, 8.85, 14.75], [4.5, 10.44, 15.05], [6.3, 11.6, 17.65], [4.5, 13.2, 17.94], [6.3, 10.99, 20.01], [4.5, 9.4, 20.31], [6.3, 12.65, 22.91], [4.5, 11.05, 23.2], [6.3, 8.85, 25.27], [4.5, 10.44, 25.57], [6.31, 11.54, 28.22], [4.51, 13.14, 28.52], [6.31, 10.92, 30.58], [4.5, 9.35, 30.87], [3.98, 8.4, 48.19], [2.5, 10.51, 48.91], [2.78, 12.12, 47.54], [2.76, 9.3, 47.96], [2.91, 10.17, 46.56], [1.49, 8.41, 47.92], [6.04, 10.6, 47.95], [0.65, 12.3, 47.21], [6.81, 8.32, 46.91], [6.65, 11.36, 46.84], [0.05, 10.25, 45.91], [5.64, 12.23, 46.06], [1.29, 7.78, 45.41], [5.58, 8.11, 44.74], [3.08, 12.73, 44.7], [1.79, 0.27, 44.26], [1.52, 10.2, 44.03], [4.32, 10.2, 43.93], [0.74, 12.41, 43.91], [5.13, 12.42, 43.82], [5.38, 9.13, 43.59], [6.67, 9.93, 43.28], [1.98, 7.92, 43.13], [4.96, 8.27, 42.38], [2.06, 10.44, 41.89], [3.79, 12.34, 41.71], [3.25, 7.99, 40.97], [2.93, 11.3, 40.96], [3.81, 10.26, 40.22], [2.05, 12.16, 40.04], [4.95, 7.73, 39.55], [2.0, 8.09, 38.8], [6.69, 12.71, 38.65], [5.39, 0.27, 38.34], [5.13, 10.2, 38.11], [0.71, 10.2, 38.02], [4.34, 12.41, 37.99], [1.53, 12.42, 37.9], [1.71, 9.07, 37.65], [3.03, 9.84, 37.22], [5.58, 7.92, 37.21], [1.22, 8.2, 36.49], [5.49, 10.42, 35.77], [7.12, 12.34, 36.09], [6.68, 7.58, 34.97], [6.59, 11.27, 35.07], [0.54, 10.31, 34.67], [6.05, 12.13, 33.95], [1.43, 7.2, 34.0], [2.7, 12.29, 35.62], [2.81, 13.23, 34.32], [2.81, 10.35, 34.59], [3.03, 12.09, 33.27], [3.88, 7.59, 34.48], [3.98, 1.79, 48.19], [2.5, 3.9, 48.91], [2.78, 5.51, 47.54], [2.76, 2.68, 47.96], [2.91, 3.56, 46.56], [1.49, 1.8, 47.92], [6.04, 3.98, 47.95], [0.65, 5.69, 47.21], [6.81, 1.7, 46.91], [6.65, 4.74, 46.84], [0.05, 3.63, 45.91], [5.64, 5.62, 46.06], [1.29, 1.16, 45.41], [5.58, 1.5, 44.74], [3.08, 6.12, 44.7], [1.79, 6.88, 44.26], [1.52, 3.59, 44.03], [4.32, 3.58, 43.93], [0.74, 5.8, 43.91], [5.13, 5.8, 43.82], [5.38, 2.52, 43.59], [6.67, 3.32, 43.28], [1.98, 1.3, 43.13], [4.96, 1.65, 42.38], [2.06, 3.82, 41.89], [3.79, 5.72, 41.71], [3.25, 1.38, 40.97], [2.93, 4.68, 40.96], [3.81, 3.65, 40.22], [2.05, 5.55, 40.04], [4.95, 1.12, 39.55], [2.0, 1.48, 38.8], [6.69, 6.09, 38.65], [5.39, 6.88, 38.34], [5.13, 3.59, 38.11], [0.71, 3.58, 38.02], [4.34, 5.8, 37.99], [1.53, 5.8, 37.9], [1.71, 2.46, 37.66], [3.04, 3.22, 37.22], [5.58, 1.3, 37.21], [1.22, 1.59, 36.5], [5.46, 3.79, 35.77], [7.09, 5.71, 36.09], [6.67, 1.0, 34.99], [6.57, 4.63, 35.07], [0.51, 3.66, 34.68], [6.05, 5.49, 33.93], [1.47, 0.71, 34.02], [2.67, 5.61, 35.63], [2.79, 6.55, 34.33], [2.78, 3.66, 34.62], [3.05, 5.4, 33.3], [3.92, 1.02, 34.45]], "largest_force_eV_per_A": 0.035}, "notes_on_the_results": {"warnings": ["BiPO₄'s bare levels, and so the dipole, are those of its partly filled plane, and may be far from a real surface's. So may the line-up, where the crystals hardly bond.", "The joined cell has rearranged, moving an atom of O in BiPO₄ by 3.0 Å, and another search could end elsewhere.", "Alone, the slab of BiPO₄ has rearranged, moving an atom of O by 2.9 Å, much as in the joined cell. Its bare levels are that slab's, and the work is measured against it.", "In the joined cell, through much of the slab of BiPO₄, some distances between neighbours have changed by about 0.4 Å beyond any strain, so it may no longer have the structure that is named.", "The comparison with measurements had each search's own bare slabs and joined cell, so it doesn't test a work that is found this way.", "The comparison with measurements had no search of the whole zone, and took every spin–orbit shift from r²SCAN, so it doesn't test how the edges of BiPO₄ are found here."], "why_null": "Values of valence_offset_eV, conduction_offset_eV, work_of_separation_J_per_m2, interface_dipole_eV and alignment that aren't known to be sound are left out."}, "run_times": ["structure search with the learned potential PET-MAD and D3 (228 atoms): 888 s on 16 vCPUs (AMD EPYC).", "r²SCAN+rVV10 potentials and edges of a bulk crystal in our DFT code, 2 runs (8 to 18 atoms): 6 to 7 s each on 16 vCPUs (AMD EPYC, Intel Xeon).", "HSE06 band edges of a bulk crystal in our DFT code, 2 runs (8 to 18 atoms): 6 to 23 s each on 16 vCPUs (AMD EPYC).", "r²SCAN+rVV10 relaxation of a slab in our DFT code, 3 runs (108 to 228 atoms): 64 to 1,199 s each on 16 vCPUs (AMD EPYC).", "r²SCAN+rVV10 single point of a slab in our DFT code, 3 runs (108 to 228 atoms): 52 to 456 s each on 16 vCPUs (AMD EPYC).", "r²SCAN+rVV10 single point of a slab in our DFT code, 2 runs (228 atoms): 120 to 169 s each on 32 vCPUs (AMD EPYC, Intel Xeon).", "r²SCAN+rVV10 single point of a slab in our DFT code (120 atoms): 133 s on 16 vCPUs (Intel Xeon).", "r²SCAN+rVV10 single point of a slab in our DFT code (108 atoms): 92 s on 8 vCPUs (Intel Xeon).", "potentials and band edges of a bulk crystal in our DFT code, in r²SCAN+rVV10, 2 runs (8 to 18 atoms): 4 to 7 s each on 16 vCPUs (AMD EPYC).", "search of a film's placings with the learned potential PET-MAD and D3 (228 atoms): 129 s on 16 vCPUs (AMD EPYC).", "r²SCAN+rVV10 relaxation of a slab in our DFT code (228 atoms): 646 s on 32 vCPUs (Intel Xeon).", "HSE06 band edges of GeS, at listed points and over the zone, in our DFT code (8 atoms): 12 s on 16 vCPUs (AMD EPYC).", "HSE06 band edges of BiPO₄, at listed points and over the zone, in our DFT code (18 atoms): 28 s on 16 vCPUs (AMD EPYC).", "HSE06 band edges of BiPO₄ over the zone, without and with spin–orbit coupling, each started from r²SCAN, in our DFT code (18 atoms): 442 s on 16 vCPUs (Intel Xeon)."]}